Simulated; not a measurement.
{"material": "P4₁2₁2 Ti₅Si₄(100) on P4₂/mnm TiO₂(110)", "family": "metals on semiconductors and insulators", "design": {"substrate": "TiO2", "film": "Ti5Si4", "fit": 1}, "method": "One abrupt interface between two stoichiometric slabs in vacuum, at 0 K, with the film strained to the substrate. Indices are on the axes of each space group's standard setting. Each crystal was relaxed beforehand in r²SCAN+rVV10 in VASP. The learned potential PET-MAD ranked its faces and endings, and with D3 chose the arrangement, and but for magnetic metals and some other magnets set the film's thinning and inner displacements and each slab's far face, which DFT holds as they are. r²SCAN+rVV10 in our DFT code (PAW, 480 eV, dipole correction) relaxed up to 6 Å on each side of the interface, and the same atoms of each slab alone, for up to three pairs of endings. The values are those of the pair with the highest work of separation less the cost of its two cuts, which is the potential's less what the bare slabs gain in DFT. Band edges are those of the unstrained bulk crystals in HSE06, plus any spin–orbit shift from r²SCAN in VASP, lined up by the atoms' potentials in each slab's middle, and followed to the interface along any field there.", "check_against_measurements": {"summary": "The barriers were compared with published measurements on 249 pairs, whatever face was measured and with a pair's two barriers related by its measured gap, and were 0.45 eV off for electrons and 0.53 for holes (root mean square), with the largest misses on wide gaps. Their differences between two substrates under one metal beat predicting none, though for electrons only narrowly without the gaps of over 5 eV, but those between two metals on one substrate didn't: they were 0.44 eV off against 0.38, though 70% of those measured at 0.2 eV or more had the right sign. The works were compared with those of 62 pairs, mostly from liquid drops on ceramics or glass and then raised by 28% (the median by which the solid metals' calculated surface energies exceed their liquids' measured surface tensions), and were 0.76 J/m² too high on average, most of all on nitrides, SiC and diamond, and their differences were worse than predicting none (1.04 against 0.54 J/m²). The dipole is unchecked. Where two metals' barriers were calculated to differ by 0.65 eV or more, the measured difference was typically a third of that, so a ranking of metals is the calculation's, and may not hold in real contacts. The 25 electron barriers that were calculated at 0.6 eV or less, with 1.5 eV or more for holes, were 0.5 eV too low on average. About a fifth of the library was added after this comparison: most of its magnets, ordered alloys and semimetals, every crystal of over 24 atoms, and those with Pr, Nd or a noble gas. Eleven electron barriers with those metals, seven of them Cr's, were then 0.77 eV off, or 0.43 without Cr on BN, which was 2.2 eV too low. Three more were stopped unfinished.", "properties": {"electron barrier": {"bar": "missed, with an error in a change of substrate of 0.63 eV, against a bar of 0.40 and 1.31 for predicting no change", "least_change_taken_as_resolved": "0.65 eV"}, "hole barrier": {"bar": "missed, with an error in a change of substrate of 0.80 eV, against a bar of 0.40 and 1.71 for predicting no change", "least_change_taken_as_resolved": "0.8 eV"}}, "failed": {"a barrier's change between two metals on one substrate": "an error of 0.44 eV, against a bar of 0.40 and 0.38 for predicting no change", "work of separation": "an error in a change of 1.04 J/m², against a bar of 0.45 and 0.54 for predicting no change"}}, "known_limit": "Against measurements of liquid metals on crystals with a gap, this method's works of separation did worse than predicting no change. They are those of ideal, clean faces, and can be many times the measured ones, above all on diamond, SiC and nitrides.", "warnings": ["Only those faces of Ti₅Si₄ that have small cells were tried, so it may have one of lower energy.", "Nothing tests how far the two crystals would react in time, or whether this interface could be grown. Other faces, endings or oxygen contents can give very different values."], "caution": "Some of these results are doubtful; see the notes after them.", "substrate": {"formula": "TiO2", "space_group": "P4_2/mnm", "lattice_lengths_A": [4.587, 4.587, 2.957], "face": "(110)", "cells_in_the_ending": 1, "outer_planes_before_relaxing": "O, Ti₂O₂ at 1.3 Å, O at 2.5 Å", "on_the_relaxed_bare_face": "each element's outermost atom lies at a depth of 0.0 Å for O and 1.1 Å for Ti", "hse06_gap_eV": 3.37, "r2scan_rvv10_gap_without_spin_orbit_coupling_eV": 2.21, "spin_orbit_coupling_included": false, "bare_ionisation_energy_eV": 8.07, "bare_electron_affinity_eV": 4.69}, "film": {"formula": "Ti5Si4", "space_group": "P4_12_12", "lattice_lengths_A": [6.679, 6.679, 12.144], "face": "(100)", "cells_in_the_ending": 1, "outer_planes_before_relaxing": "Ti₂Si, Ti₂Si at 0.4 Å, Ti₃Si at 1.3 Å, Si₂ at 1.7 Å", "on_the_relaxed_bare_face": "each element's outermost atom lies at a depth of 0.0 Å for Si and 0.4 Å for Ti", "note": "The lattice lengths are the unstrained crystal's, and the bare levels the strained film's.", "bare_work_function_eV": 3.86}, "fit": "1 cell of Ti₅Si₄(100) on 4 of TiO₂(110), with [010] along [1-10], in 76.7 Å² and 216 atoms; the film is strained by −2.6% and −2.9% in the plane and +1.7% along its normal", "values": {"electron_barrier_eV": 0.39, "hole_barrier_eV": 2.98, "work_of_separation_J_per_m2": 2.31, "shortest_distance_across_A": 1.98, "interface_dipole_eV": -1.22}, "standard_errors": {"electron_barrier_eV": 0.2, "hole_barrier_eV": 0.2, "interface_dipole_eV": 0.2}, "definitions": {"electron_barrier_eV": "The substrate's conduction edge less the Fermi level.", "hole_barrier_eV": "The Fermi level less the substrate's valence edge.", "work_of_separation_J_per_m2": "The energy to part the interface into two relaxed slabs, with the film still strained.", "shortest_distance_across_A": "The shortest distance between an atom of the substrate and one of the film.", "interface_dipole_eV": "How far joining raises the film's levels against the substrate's, from where a common vacuum level puts them.", "standard_errors": "Rough allowances for tied endings, a field in a slab, charge in r²SCAN's bands or a semimetal's gap on the k-mesh. They aren't statistical, and leave out the method's own error."}, "search": ["the learned potential PET-MAD, with D3's dispersion, relaxed 30 placings of 3 pairs of endings, and has a work of separation of 2.75 J/m² for this one", "TiO₂ ends, before relaxing and in one cell of its face, in O, Ti₂O₂ at 1.3 Å, O at 2.5 Å", "Ti₅Si₄ ends, before relaxing and in one cell of its face, in Ti₂Si, Ti₂Si at 0.4 Å, Ti₃Si at 1.3 Å, Si₂ at 1.7 Å", "Ti₅Si₄ is chiral, and the search may have laid it in either hand"], "other_endings": ["in the same DFT with Ti₅Si₄ ending in Si, Ti₂ at 0.3 Å, Ti₃Si at 1.3 Å, Si₂ at 1.7 Å (the cut goes through a plane of Ti₄Si, and leaves it partly filled, with Ti₂), which ranks 0.40 J/m² behind: electron barrier 0.37 eV, hole barrier 3.00 eV, dipole −0.79 eV and work of separation 1.74 J/m², with a bare work function of 4.27 eV for Ti₅Si₄ and Ti–O nearest across (its joined cell's furthest atom, of O, moved 0.63 Å; less sure, for charge in r²SCAN's own bands and the start of a reaction or of mixing)", "in the same DFT with Ti₅Si₄ ending in Ti₃Si, Si₂ at 0.4 Å, TiSi₂ at 1.1 Å, Ti₂Si at 1.4 Å, which ranks 0.47 J/m² behind: electron barrier 0.41 eV, hole barrier 2.96 eV, dipole −1.34 eV and work of separation 1.84 J/m², with a bare work function of 3.77 eV for Ti₅Si₄ and Si–O nearest across (its joined cell's furthest atom, of Ti, moved 0.58 Å; less sure, for charge in r²SCAN's own bands)"], "bonding": "shortest distance across 1.98 Å (Ti–O, the film's atom first); contacts within 1.17 times their covalent radii and 0.7 Å of both atoms' shortest: Ti–O 16.9 per nm² at 1.98–2.27 Å, Si–Ti 5.2 per nm² at 2.61–3.16 Å, Ti–Ti 1.3 per nm² at 3.25 Å", "structure": {"cell_A": [[0.0, 6.488, 0.0], [-11.83, 0.0, 0.0], [0.0, 0.0, 46.08]], "symbols": "O Ti Ti O O O O Ti Ti O O O O Ti Ti O O O O Ti Ti O O O O Ti Ti O O O O Ti Ti O O O O Ti Ti O O O O Ti Ti O O O O Ti Ti O O O O Ti Ti O O O O Ti Ti O O O O Ti Ti O O O O Ti Ti O O O O Ti Ti O O O O Ti Ti O O O O Ti Ti O O O O Ti Ti O O O O Ti Ti O O O O Ti Ti O O O O Ti Ti O O O O Ti Ti O O O O Ti Ti O O O O Ti Ti O O O O Ti Ti O O O Si Ti Ti Ti Si Si Si Si Ti Ti Ti Si Si Ti Ti Ti Ti Si Si Ti Ti Ti Si Si Si Si Ti Ti Ti Si Si Ti Ti Ti Ti Si Si Ti Ti Ti Si Si Si Si Ti Ti Ti Si Si Ti Ti Ti Ti Si Si Ti Ti Ti Si Si Si Si Ti Ti Ti Si Si Ti Ti Ti Ti Si", "substrate_atoms": 144, "positions_from_the_learned_potential_A": [[-8.86, 6.48, 6.85], [-8.87, 3.24, 8.31], [-7.38, 0.0, 7.92], [-7.39, 2.03, 7.98], [-7.39, 4.46, 7.99], [-8.87, 0.0, 9.39], [-8.87, 3.24, 10.11], [-8.86, 6.49, 11.25], [-7.39, 3.24, 11.47], [-7.39, 5.19, 11.35], [-7.39, 1.3, 11.35], [-8.87, 3.24, 12.64], [-8.87, 0.0, 13.35], [-8.87, 3.24, 14.62], [-7.39, 0.0, 14.62], [-7.39, 1.97, 14.62], [-7.39, 4.51, 14.62], [-8.87, 0.0, 15.89], [-8.87, 3.24, 16.59], [-8.87, 0.0, 17.86], [-7.39, 3.24, 17.86], [-7.39, 5.22, 17.86], [-7.39, 1.27, 17.86], [-8.87, 3.24, 19.13], [-8.87, 0.0, 19.83], [-8.87, 3.24, 21.03], [-7.44, 6.48, 20.97], [-7.38, 1.98, 21.12], [-7.37, 4.52, 21.16], [-8.83, 0.04, 22.34], [-8.85, 3.27, 23.07], [-8.91, 0.19, 24.17], [-7.3, 3.43, 24.1], [-7.47, 5.36, 24.66], [-7.36, 1.41, 24.56], [-8.96, 3.41, 25.74], [-5.9, 6.48, 6.85], [-5.91, 3.24, 8.31], [-4.42, 0.0, 7.92], [-4.43, 2.03, 7.98], [-4.43, 4.46, 7.99], [-5.91, 0.0, 9.39], [-5.91, 3.24, 10.11], [-5.9, 6.49, 11.25], [-4.44, 3.24, 11.47], [-4.44, 5.19, 11.35], [-4.44, 1.3, 11.35], [-5.91, 3.24, 12.64], [-5.91, 0.0, 13.35], [-5.91, 3.24, 14.62], [-4.44, 0.0, 14.62], [-4.44, 1.97, 14.62], [-4.44, 4.51, 14.62], [-5.91, 0.0, 15.89], [-5.91, 3.24, 16.59], [-5.91, 0.0, 17.86], [-4.44, 3.24, 17.86], [-4.44, 5.22, 17.86], [-4.44, 1.27, 17.86], [-5.91, 3.24, 19.13], [-5.91, 0.0, 19.83], [-5.9, 3.23, 21.05], [-4.38, 0.0, 21.0], [-4.44, 1.96, 21.1], [-4.44, 4.52, 21.13], [-5.93, 0.04, 22.44], [-5.81, 3.2, 23.16], [-5.89, 0.06, 24.21], [-4.44, 3.16, 24.72], [-4.55, 5.15, 24.45], [-4.38, 1.16, 24.7], [-6.18, 3.4, 25.72], [-2.95, 6.48, 6.85], [-2.95, 3.24, 8.31], [-1.46, 0.0, 7.92], [-1.47, 2.03, 7.98], [-1.47, 4.46, 7.99], [-2.96, 0.0, 9.39], [-2.96, 3.24, 10.11], [-2.95, 6.49, 11.25], [-1.48, 3.24, 11.47], [-1.48, 5.19, 11.35], [-1.48, 1.3, 11.35], [-2.96, 3.24, 12.64], [-2.96, 0.0, 13.35], [-2.96, 3.24, 14.62], [-1.48, 0.0, 14.62], [-1.48, 1.97, 14.62], [-1.48, 4.51, 14.62], [-2.96, 0.0, 15.89], [-2.96, 3.24, 16.59], [-2.96, 0.0, 17.86], [-1.48, 3.24, 17.86], [-1.48, 5.22, 17.86], [-1.48, 1.27, 17.86], [-2.96, 3.24, 19.13], [-2.96, 0.0, 19.83], [-2.97, 3.25, 21.03], [-1.42, 0.01, 21.16], [-1.5, 1.98, 21.16], [-1.5, 4.5, 21.14], [-2.97, 6.46, 22.43], [-3.08, 3.16, 23.15], [-2.97, 6.17, 24.27], [-1.56, 2.97, 24.07], [-1.42, 5.0, 24.54], [-1.54, 1.07, 24.71], [-2.69, 3.03, 25.66], [-11.82, 6.48, 6.85], [-11.83, 3.24, 8.31], [-10.33, 0.0, 7.92], [-10.35, 2.03, 7.98], [-10.34, 4.46, 7.99], [-11.83, 0.0, 9.39], [-11.83, 3.24, 10.11], [-11.82, 6.49, 11.25], [-10.35, 3.24, 11.47], [-10.35, 5.19, 11.35], [-10.35, 1.3, 11.35], [0.0, 3.24, 12.64], [0.0, 0.0, 13.35], [0.0, 3.24, 14.62], [-10.35, 0.0, 14.62], [-10.35, 1.97, 14.62], [-10.35, 4.51, 14.62], [0.0, 0.0, 15.89], [0.0, 3.24, 16.59], [0.0, 0.0, 17.86], [-10.35, 3.24, 17.86], [-10.35, 5.22, 17.86], [-10.35, 1.27, 17.86], [0.0, 3.24, 19.13], [0.0, 0.0, 19.83], [-11.83, 3.26, 21.02], [-10.43, 0.01, 21.14], [-10.34, 1.98, 21.11], [-10.35, 4.51, 21.12], [-0.02, 0.0, 22.39], [-0.0, 3.2, 23.04], [-11.76, 6.41, 24.8], [-10.39, 3.33, 24.23], [-10.3, 5.27, 24.3], [-10.41, 1.34, 24.32], [-11.65, 3.32, 25.66], [-10.88, 4.32, 39.23], [-4.55, 3.31, 39.2], [-5.69, 6.2, 38.76], [-11.79, 1.99, 38.98], [-0.69, 5.93, 38.89], [-6.94, 3.77, 38.67], [-7.95, 1.07, 38.22], [-2.2, 3.0, 38.27], [-3.05, 5.34, 38.02], [-9.34, 3.2, 37.63], [-10.21, 6.38, 37.9], [-3.97, 1.34, 37.8], [-5.18, 4.38, 37.05], [-1.53, 0.88, 36.95], [-0.4, 4.14, 36.76], [-6.29, 2.1, 36.59], [-7.44, 5.47, 36.79], [-11.1, 1.79, 36.51], [-9.82, 5.09, 35.86], [-4.39, 6.39, 35.82], [-3.33, 3.18, 35.76], [-8.87, 1.04, 35.61], [-8.13, 3.48, 35.39], [-2.03, 5.52, 35.41], [-0.95, 2.21, 34.86], [-6.66, 0.18, 34.75], [-5.9, 4.26, 34.54], [-11.46, 6.41, 34.46], [-10.42, 3.13, 34.43], [-4.96, 1.8, 34.34], [-3.7, 5.12, 33.73], [-7.36, 2.2, 33.46], [-8.48, 5.38, 33.46], [-2.58, 0.94, 33.39], [-1.43, 4.11, 33.39], [-9.63, 1.2, 33.11], [-10.89, 4.5, 32.47], [-4.48, 3.18, 32.41], [-5.53, 6.38, 32.38], [-11.82, 2.05, 32.26], [-0.75, 6.12, 32.08], [-6.84, 4.08, 32.0], [-7.94, 0.79, 31.46], [-2.2, 2.89, 31.42], [-2.97, 5.3, 31.22], [-9.23, 3.12, 31.13], [-10.31, 6.4, 30.98], [-3.88, 1.26, 31.01], [-5.2, 4.44, 30.33], [-1.51, 0.91, 30.12], [-0.38, 4.21, 30.12], [-6.3, 2.09, 30.02], [-7.46, 5.39, 29.97], [-11.03, 1.93, 29.71], [-9.84, 4.96, 28.99], [-4.39, 6.4, 29.09], [-3.36, 3.21, 29.08], [-8.86, 0.95, 28.91], [-8.1, 3.34, 28.69], [-2.06, 5.5, 28.69], [-0.99, 2.42, 28.24], [-6.61, 0.11, 27.9], [-5.86, 4.15, 27.67], [-11.64, 0.02, 27.98], [-10.43, 3.04, 27.31], [-4.98, 1.81, 27.69], [-3.68, 5.27, 27.02], [-7.58, 2.05, 26.56], [-8.34, 5.12, 26.75], [-2.53, 1.16, 26.74], [-1.32, 4.31, 26.56], [-9.79, 0.63, 26.61]], "relaxed_positions_A": [[-8.86, 6.48, 6.85], [-8.87, 3.24, 8.31], [-7.38, 0.0, 7.92], [-7.39, 2.03, 7.98], [-7.39, 4.46, 7.99], [-8.87, 0.0, 9.39], [-8.87, 3.24, 10.11], [-8.86, 6.49, 11.25], [-7.39, 3.24, 11.47], [-7.39, 5.19, 11.35], [-7.39, 1.3, 11.35], [-8.87, 3.24, 12.64], [-8.87, 0.0, 13.35], [-8.87, 3.24, 14.62], [-7.39, 0.0, 14.62], [-7.39, 1.97, 14.62], [-7.39, 4.51, 14.62], [-8.87, 0.0, 15.89], [-8.87, 3.24, 16.59], [-8.87, 0.0, 17.86], [-7.39, 3.24, 17.86], [-7.39, 5.22, 17.86], [-7.39, 1.27, 17.86], [-8.87, 3.24, 19.13], [-8.87, 0.0, 19.83], [-8.87, 3.25, 21.04], [-7.44, 6.49, 20.99], [-7.38, 1.98, 21.11], [-7.37, 4.53, 21.14], [-8.84, 0.04, 22.34], [-8.83, 3.29, 23.08], [-8.92, 0.18, 24.19], [-7.31, 3.43, 24.16], [-7.49, 5.38, 24.66], [-7.37, 1.43, 24.6], [-8.95, 3.41, 25.77], [-5.9, 6.48, 6.85], [-5.91, 3.24, 8.31], [-4.42, 0.0, 7.92], [-4.43, 2.03, 7.98], [-4.43, 4.46, 7.99], [-5.91, 0.0, 9.39], [-5.91, 3.24, 10.11], [-5.9, 6.49, 11.25], [-4.44, 3.24, 11.47], [-4.44, 5.19, 11.35], [-4.44, 1.3, 11.35], [-5.91, 3.24, 12.64], [-5.91, 0.0, 13.35], [-5.91, 3.24, 14.62], [-4.44, 0.0, 14.62], [-4.44, 1.97, 14.62], [-4.44, 4.51, 14.62], [-5.91, 0.0, 15.89], [-5.91, 3.24, 16.59], [-5.91, 0.0, 17.86], [-4.44, 3.24, 17.86], [-4.44, 5.22, 17.86], [-4.44, 1.27, 17.86], [-5.91, 3.24, 19.13], [-5.91, 0.0, 19.83], [-5.9, 3.24, 21.09], [-4.39, -0.0, 21.02], [-4.44, 1.96, 21.11], [-4.44, 4.52, 21.13], [-5.94, 0.05, 22.43], [-5.84, 3.23, 23.17], [-5.9, 0.08, 24.21], [-4.45, 3.19, 24.82], [-4.58, 5.15, 24.41], [-4.37, 1.19, 24.64], [-6.25, 3.49, 25.8], [-2.95, 6.48, 6.85], [-2.95, 3.24, 8.31], [-1.46, 0.0, 7.92], [-1.47, 2.03, 7.98], [-1.47, 4.46, 7.99], [-2.96, 0.0, 9.39], [-2.96, 3.24, 10.11], [-2.95, 6.49, 11.25], [-1.48, 3.24, 11.47], [-1.48, 5.19, 11.35], [-1.48, 1.3, 11.35], [-2.96, 3.24, 12.64], [-2.96, 0.0, 13.35], [-2.96, 3.24, 14.62], [-1.48, 0.0, 14.62], [-1.48, 1.97, 14.62], [-1.48, 4.51, 14.62], [-2.96, 0.0, 15.89], [-2.96, 3.24, 16.59], [-2.96, 0.0, 17.86], [-1.48, 3.24, 17.86], [-1.48, 5.22, 17.86], [-1.48, 1.27, 17.86], [-2.96, 3.24, 19.13], [-2.96, 0.0, 19.83], [-2.97, 3.24, 21.07], [-1.42, -0.0, 21.16], [-1.51, 1.97, 21.15], [-1.5, 4.51, 21.14], [-2.96, 6.45, 22.44], [-3.05, 3.18, 23.18], [-2.98, 6.19, 24.29], [-1.56, 3.0, 24.13], [-1.42, 5.0, 24.61], [-1.54, 1.07, 24.73], [-2.63, 2.98, 25.76], [-11.82, 6.48, 6.85], [-11.83, 3.24, 8.31], [-10.33, 0.0, 7.92], [-10.35, 2.03, 7.98], [-10.34, 4.46, 7.99], [-11.83, 0.0, 9.39], [-11.83, 3.24, 10.11], [-11.82, 6.49, 11.25], [-10.35, 3.24, 11.47], [-10.35, 5.19, 11.35], [-10.35, 1.3, 11.35], [0.0, 3.24, 12.64], [0.0, 0.0, 13.35], [0.0, 3.24, 14.62], [-10.35, 0.0, 14.62], [-10.35, 1.97, 14.62], [-10.35, 4.51, 14.62], [0.0, 0.0, 15.89], [0.0, 3.24, 16.59], [0.0, 0.0, 17.86], [-10.35, 3.24, 17.86], [-10.35, 5.22, 17.86], [-10.35, 1.27, 17.86], [0.0, 3.24, 19.13], [0.0, 0.0, 19.83], [-11.83, 3.25, 21.04], [-10.43, 0.01, 21.16], [-10.34, 1.98, 21.11], [-10.36, 4.52, 21.12], [-0.03, 0.01, 22.38], [-0.02, 3.2, 23.06], [-11.73, 6.45, 24.82], [-10.37, 3.33, 24.23], [-10.35, 5.26, 24.23], [-10.41, 1.38, 24.27], [-11.61, 3.32, 25.71], [-10.85, 4.29, 39.32], [-4.51, 3.28, 39.29], [-5.65, 6.17, 38.85], [-11.75, 1.96, 39.07], [-0.65, 5.9, 38.98], [-6.91, 3.74, 38.77], [-7.91, 1.04, 38.31], [-2.16, 2.96, 38.36], [-3.01, 5.31, 38.11], [-9.3, 3.17, 37.72], [-10.17, 6.35, 37.99], [-3.93, 1.3, 37.9], [-5.15, 4.35, 37.14], [-1.5, 0.84, 37.04], [-0.37, 4.1, 36.85], [-6.25, 2.07, 36.68], [-7.41, 5.44, 36.88], [-11.06, 1.76, 36.6], [-9.79, 5.06, 35.95], [-4.36, 6.35, 35.91], [-3.29, 3.14, 35.85], [-8.84, 1.0, 35.71], [-8.1, 3.45, 35.48], [-2.0, 5.49, 35.5], [-0.92, 2.18, 34.95], [-6.63, 0.15, 34.84], [-5.87, 4.22, 34.63], [-11.43, 6.38, 34.55], [-10.39, 3.09, 34.53], [-4.93, 1.77, 34.43], [-3.67, 5.08, 33.82], [-7.33, 2.17, 33.55], [-8.45, 5.34, 33.55], [-2.54, 0.91, 33.48], [-1.4, 4.07, 33.48], [-9.59, 1.17, 33.2], [-10.85, 4.46, 32.56], [-4.45, 3.15, 32.5], [-5.49, 6.35, 32.47], [-11.79, 2.02, 32.35], [-0.72, 6.09, 32.17], [-6.81, 4.04, 32.09], [-7.9, 0.74, 31.54], [-2.17, 2.84, 31.51], [-2.94, 5.26, 31.3], [-9.18, 3.09, 31.2], [-10.28, 6.37, 31.06], [-3.86, 1.22, 31.1], [-5.17, 4.41, 30.41], [-1.47, 0.87, 30.19], [-0.35, 4.19, 30.21], [-6.26, 2.07, 30.13], [-7.44, 5.34, 30.02], [-10.99, 1.92, 29.78], [-9.82, 4.92, 29.05], [-4.36, 6.36, 29.16], [-3.33, 3.14, 29.21], [-8.83, 0.9, 28.96], [-8.07, 3.29, 28.75], [-2.04, 5.44, 28.74], [-0.96, 2.43, 28.33], [-6.57, 0.09, 27.97], [-5.83, 4.09, 27.69], [-11.64, 0.03, 28.07], [-10.42, 2.99, 27.31], [-4.92, 1.77, 27.73], [-3.65, 5.28, 27.05], [-7.58, 2.02, 26.6], [-8.25, 5.05, 26.78], [-2.45, 1.18, 26.79], [-1.27, 4.3, 26.59], [-9.79, 0.53, 26.63]], "largest_force_eV_per_A": 0.073}, "notes_on_the_results": {"warnings": ["The Fermi level has reached r²SCAN's own conduction band, whose carriers hold it back, so the barriers are less sure. The edges are read just behind the relaxed atoms."]}, "run_times": ["structure search with the learned potential PET-MAD and D3 (216 atoms): 373 s on 16 vCPUs (Intel Xeon).", "r²SCAN+rVV10 potentials and edges of a bulk crystal in our DFT code (6 atoms): 4 s on 16 vCPUs (AMD EPYC).", "HSE06 band edges of a bulk crystal in our DFT code (6 atoms): 6 s on 16 vCPUs (AMD EPYC).", "r²SCAN+rVV10 relaxation of a slab in our DFT code, 7 runs (72 to 216 atoms): 123 to 1,683 s each on 16 vCPUs (AMD EPYC).", "r²SCAN+rVV10 single point of a slab in our DFT code, 3 runs (216 atoms): 367 to 558 s each on 60 vCPUs (AMD EPYC, Intel Xeon).", "r²SCAN+rVV10 single point of a slab in our DFT code, 4 runs (72 to 144 atoms): 81 to 205 s each on 16 vCPUs (AMD EPYC, Intel Xeon)."]}